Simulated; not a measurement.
{"formula": "TaMn4Pt15", "space_group": "P4/mmm", "property": "Bader charges", "method": {"name": "r²SCAN, with Bader's analysis of the density", "program": "our DFT code", "known_error": "In our tests on over 100 crystals, our DFT code's and VASP's mean charges of an element differed by 0.01 e in the median, and by about 0.3 e at most, in perchlorates, where our DFT code's match a calculation with all the electrons."}, "notes": ["Sites are numbered by element in the order of the structure's list, and are given only where an element's atoms differ by 0.05 e or more.", "A Bader charge is not an oxidation state: in a salt it's usually smaller, and in an alloy it also counts how the atoms share the space.", "Our own script averages the atoms' charges, and gives any maximum of the density on a bond between two like atoms of a non-metal or metalloid to those atoms.", "Electrons between the atoms, as in an electride, count as an atom's unless the density has a maximum there.", "The values leave out spin–orbit coupling.", "The remaining notes are on the crystal's structure and ground state.", "r²SCAN can give a metal moments that are too large, or that the real one lacks, and can choose the wrong order."], "caution": "The crystal's structure or ground state is in some doubt; see the notes after the results.", "values": {"mean_charges_e": {"Ta": 1.88, "Mn": 1.12, "Pt": -0.42}, "charges_of_unlike_sites_e": {"Pt1": -0.56, "Pt2": -0.38, "Pt3": -0.41, "Pt4": -0.37, "Pt5": -0.48, "Pt6": -0.39}, "mean_basin_volumes_Å3": {"Ta": 11.4, "Mn": 9.7, "Pt": 16.8}}, "structure": {"cell": {"a": 3.927, "c": 19.586}, "sites": [["Ta", "1a", 0, 0, 0], ["Mn", "2g", 0, 0, 0.2042], ["Mn", "2g", 0, 0, 0.4008], ["Pt", "1c", 0.5, 0.5, 0], ["Pt", "2e", 0, 0.5, 0.5], ["Pt", "2h", 0.5, 0.5, 0.2007], ["Pt", "2h", 0.5, 0.5, 0.4007], ["Pt", "4i", 0, 0.5, 0.0994], ["Pt", "4i", 0, 0.5, 0.3014]], "relaxed_in": "r²SCAN", "starting_structure": "a guess, made by putting other elements into another crystal's structure, and relaxing or resizing it with learned potentials"}, "ground_state": {"method": "r²SCAN", "program": "our DFT code", "energy_above_hull_meV_per_atom": 8, "magnetic_order": "ferromagnetic", "kind_of_order_is_decided_in_this_method": false}, "notes_on_the_results": {"notes": ["The remaining notes are on the crystal's structure and ground state.", "The magnetic order is undecided, since the lowest states are too close to rank with confidence."]}, "run_times": {"this_property": ["Our DFT code, r²SCAN single point with Bader charges (20 atoms, 784 k-points, spin-polarised): 7.6 min on 16 vCPUs (Intel Xeon)."]}}